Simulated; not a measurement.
{"material": "P4₂/n Hf₃Ge(100) on R-3 La₄Ti₃O₁₂(10-14)", "family": "metals on semiconductors and insulators", "design": {"substrate": "La4Ti3O12", "film": "Hf3Ge", "fit": 1}, "method": "One abrupt interface between two stoichiometric slabs in vacuum, at 0 K, with the film strained to the substrate. Indices are on the axes of each space group's standard setting. Each crystal was relaxed beforehand in r²SCAN+rVV10 in VASP. The learned potential PET-MAD ranked its faces and endings, and with D3 chose the arrangement, and but for magnetic metals and some other magnets set the film's thinning and inner displacements and each slab's far face, which DFT holds as they are. r²SCAN+rVV10 in our DFT code (PAW, 480 eV, dipole correction) relaxed up to 6 Å on each side of the interface, and the same atoms of each slab alone, for up to three pairs of endings. The values are those of the pair with the highest work of separation less the cost of its two cuts, which is the potential's less what the bare slabs gain in DFT. Band edges are those of the unstrained bulk crystals in HSE06, plus any spin–orbit shift from r²SCAN in VASP, lined up by the atoms' potentials in each slab's middle, and followed to the interface along any field there.", "check_against_measurements": {"summary": "The barriers were compared with published measurements on 249 pairs, whatever face was measured and with a pair's two barriers related by its measured gap, and were 0.45 eV off for electrons and 0.53 for holes (root mean square), with the largest misses on wide gaps. Their differences between two substrates under one metal beat predicting none, though for electrons only narrowly without the gaps of over 5 eV, but those between two metals on one substrate didn't: they were 0.44 eV off against 0.38, though 70% of those measured at 0.2 eV or more had the right sign. The works were compared with those of 62 pairs, mostly from liquid drops on ceramics or glass and then raised by 28% (the median by which the solid metals' calculated surface energies exceed their liquids' measured surface tensions), and were 0.76 J/m² too high on average, most of all on nitrides, SiC and diamond, and their differences were worse than predicting none (1.04 against 0.54 J/m²). The dipole is unchecked. Where two metals' barriers were calculated to differ by 0.65 eV or more, the measured difference was typically a third of that, so a ranking of metals is the calculation's, and may not hold in real contacts. The 25 electron barriers that were calculated at 0.6 eV or less, with 1.5 eV or more for holes, were 0.5 eV too low on average. About a fifth of the library was added after this comparison: most of its magnets, ordered alloys and semimetals, every crystal of over 24 atoms, and those with Pr, Nd or a noble gas. Eleven electron barriers with those metals, seven of them Cr's, were then 0.77 eV off, or 0.43 without Cr on BN, which was 2.2 eV too low. Three more were stopped unfinished.", "properties": {"electron barrier": {"bar": "missed, with an error in a change of substrate of 0.63 eV, against a bar of 0.40 and 1.31 for predicting no change", "least_change_taken_as_resolved": "0.65 eV"}, "hole barrier": {"bar": "missed, with an error in a change of substrate of 0.80 eV, against a bar of 0.40 and 1.71 for predicting no change", "least_change_taken_as_resolved": "0.8 eV"}}, "failed": {"a barrier's change between two metals on one substrate": "an error of 0.44 eV, against a bar of 0.40 and 0.38 for predicting no change", "work of separation": "an error in a change of 1.04 J/m², against a bar of 0.45 and 0.54 for predicting no change"}}, "known_limit": "Against measurements of liquid metals on crystals with a gap, this method's works of separation did worse than predicting no change. They are those of ideal, clean faces, and can be many times the measured ones, above all on diamond, SiC and nitrides. Our DFT code often warns that a k-mesh, which is shifted off Γ, lacks the crystal's symmetry. For 107 bulk crystals with that warning, the HSE06 gaps were within 0.1 eV of VASP's. Its effect on the slabs is untested.", "warnings": ["Only those faces of Hf₃Ge that have small cells were tried, so it may have one of lower energy.", "Nothing tests how far the two crystals would react in time, or whether this interface could be grown. Other faces, endings or oxygen contents can give very different values."], "caution": "Some of these results are doubtful; see the notes after them.", "substrate": {"formula": "La4Ti3O12", "space_group": "R-3", "lattice_lengths_A": [5.55, 5.55, 26.082], "face": "(10-14)", "cells_in_the_ending": 1, "outer_planes_before_relaxing": "O, LaO at 0.5 Å, TiO at 1.2 Å, LaO at 1.7 Å (the cut goes through a plane of La₂O₂, and leaves it partly filled, with LaO)", "on_the_relaxed_bare_face": "each element's outermost atom lies at a depth of 0.0 Å for O, 0.7 Å for La and 1.1 Å for Ti", "hse06_gap_eV": 4.5, "r2scan_rvv10_gap_without_spin_orbit_coupling_eV": 3.38, "spin_orbit_coupling_included": true, "bare_ionisation_energy_eV": 6.87, "bare_electron_affinity_eV": 2.38}, "film": {"formula": "Hf3Ge", "space_group": "P4_2/n", "lattice_lengths_A": [10.888, 10.888, 5.394], "face": "(100)", "cells_in_the_ending": 1, "outer_planes_before_relaxing": "HfGe, Hf₂ at 0.7 Å, Hf at 1.2 Å, HfGe at 1.8 Å", "on_the_relaxed_bare_face": "each element's outermost atom lies at a depth of 0.0 Å for Ge and 0.1 Å for Hf", "note": "The lattice lengths are the unstrained crystal's, and the bare levels the strained film's.", "bare_work_function_eV": 3.72}, "fit": "1 cell of Hf₃Ge(100) on 1 of La₄Ti₃O₁₂(10-14), with [001] along [1-210], in 59.9 Å² and 143 atoms; the film is strained by +2.9% and −0.8% in the plane and −0.6% along its normal", "values": {"electron_barrier_eV": 0.53, "hole_barrier_eV": 3.97, "work_of_separation_J_per_m2": 2.33, "shortest_distance_across_A": 1.97, "interface_dipole_eV": 0.82}, "standard_errors": {"work_of_separation_J_per_m2": 0.01, "electron_barrier_eV": 0.04, "hole_barrier_eV": 0.04, "interface_dipole_eV": 0.01, "shortest_distance_across_A": 0.05}, "definitions": {"electron_barrier_eV": "The substrate's conduction edge less the Fermi level.", "hole_barrier_eV": "The Fermi level less the substrate's valence edge.", "work_of_separation_J_per_m2": "The energy to part the interface into two relaxed slabs, with the film still strained.", "shortest_distance_across_A": "The shortest distance between an atom of the substrate and one of the film.", "interface_dipole_eV": "How far joining raises the film's levels against the substrate's, from where a common vacuum level puts them.", "standard_errors": "Rough allowances for tied endings, a field in a slab, charge in r²SCAN's bands or a semimetal's gap on the k-mesh. They aren't statistical, and leave out the method's own error."}, "search": ["the learned potential PET-MAD, with D3's dispersion, relaxed 120 placings of 6 pairs of endings, and has a work of separation of 2.37 J/m² for this one", "La₄Ti₃O₁₂ ends, before relaxing and in one cell of its face, in O, LaO at 0.5 Å, TiO at 1.2 Å, LaO at 1.7 Å (the cut goes through a plane of La₂O₂, and leaves it partly filled, with LaO)", "Hf₃Ge ends, before relaxing and in one cell of its face, in HfGe, Hf₂ at 0.7 Å, Hf at 1.2 Å, HfGe at 1.8 Å"], "other_endings": ["in the same DFT with Hf₃Ge ending in Hf₂, Hf at 0.6 Å, HfGe at 1.2 Å, Hf at 1.5 Å, which ranks 0.10 J/m² behind: electron barrier 0.45 eV, hole barrier 4.04 eV, dipole +0.83 eV and work of separation 2.31 J/m², with a bare work function of 3.66 eV for Hf₃Ge and Hf–O nearest across (its joined cell's furthest atom, of Hf, moved 0.77 Å; less sure, for charge in r²SCAN's own bands)", "in the same DFT with Hf₃Ge ending in HfGe, HfGe at 0.8 Å, Hf₂ at 1.5 Å, Hf at 2.0 Å, which ranks 0.22 J/m² behind: electron barrier 0.39 eV, hole barrier 4.10 eV, dipole +1.17 eV and work of separation 2.18 J/m², with a bare work function of 3.95 eV for Hf₃Ge and Hf–O nearest across (its joined cell's furthest atom, of O, moved 2.29 Å; less sure, for charge in r²SCAN's own bands and a rearranged joined cell)", "another pair of endings ties with the first, in this ranking or in the potential's alone, so its values could have come first"], "bonding": "shortest distance across 1.97 Å (Hf–O, the film's atom first); contacts within 1.17 times their covalent radii and 0.7 Å of both atoms' shortest: Hf–O 8.3 per nm² at 1.97–2.34 Å, Ge–Ti 1.7 per nm² at 3.07 Å, Hf–La 1.7 per nm² at 3.28 Å, Ge–La 3.3 per nm² at 3.49–3.67 Å", "structure": {"cell_A": [[5.55, 0.0, 0.0], [0.0, 10.8, 0.0], [0.0, 0.0, 50.4]], "symbols": "O O La Ti O O La O O Ti O O La O O Ti O La O O La O Ti O O La O O Ti O O La O O Ti O La O O La O Ti O O La O O Ti O O La O O Ti O La O O La O Ti O O La O O Ti O O La O O Ti O La O O La O Ti O O La O O Ti O O La O O Ti La O O Hf Ge Hf Hf Hf Hf Ge Hf Hf Ge Hf Hf Hf Hf Ge Hf Hf Ge Hf Hf Hf Hf Ge Hf Hf Ge Hf Hf Hf Hf Ge Hf Hf Ge Hf Hf Hf Hf Ge Hf Hf Ge Hf Hf Hf Hf Ge Hf", "substrate_atoms": 95, "positions_from_the_learned_potential_A": [[3.5, 6.9, 7.38], [0.25, 5.39, 7.1], [2.28, 4.88, 7.77], [5.17, 6.65, 8.25], [1.62, 10.69, 8.67], [5.44, 8.56, 8.65], [2.64, 8.35, 8.99], [1.37, 6.35, 9.26], [1.36, 3.32, 9.33], [0.12, 10.24, 9.59], [4.22, 6.29, 9.8], [3.98, 3.53, 9.67], [2.8, 1.38, 10.16], [5.26, 1.2, 10.24], [3.79, 9.83, 10.47], [0.02, 3.22, 10.53], [1.01, 9.72, 11.07], [2.8, 4.99, 11.31], [2.48, 7.59, 11.41], [0.38, 4.8, 11.52], [0.03, 7.27, 11.57], [1.51, 2.44, 11.89], [2.81, 9.22, 12.21], [4.24, 2.86, 12.27], [3.07, 0.43, 12.71], [5.55, 0.34, 12.82], [4.38, 8.87, 13.09], [4.01, 6.05, 13.13], [2.77, 2.25, 13.37], [1.54, 9.25, 13.6], [1.17, 6.42, 13.64], [5.55, 4.16, 13.95], [2.45, 4.06, 14.01], [1.23, 1.69, 14.43], [2.77, 6.06, 14.53], [4.0, 2.02, 14.87], [0.0, 7.91, 15.16], [5.18, 10.45, 15.23], [3.14, 7.69, 15.37], [2.77, 10.23, 15.44], [4.32, 5.33, 15.73], [5.55, 1.28, 16.07], [1.55, 5.66, 16.17], [0.32, 3.28, 16.59], [2.77, 3.18, 16.66], [1.6, 0.92, 16.96], [1.24, 8.9, 17.0], [0.0, 5.1, 17.23], [4.31, 1.3, 17.47], [3.95, 9.27, 17.51], [2.77, 7.01, 17.81], [5.23, 6.92, 17.88], [4.0, 4.54, 18.3], [0.0, 8.91, 18.4], [1.23, 4.87, 18.74], [2.77, 10.76, 19.03], [2.41, 2.5, 19.1], [0.37, 10.54, 19.24], [0.0, 2.28, 19.31], [1.55, 8.18, 19.6], [2.77, 4.13, 19.94], [4.32, 8.51, 20.04], [3.1, 6.13, 20.46], [0.0, 6.04, 20.52], [4.38, 3.77, 20.82], [4.01, 0.95, 20.87], [2.77, 7.95, 21.1], [1.52, 4.16, 21.34], [1.19, 1.29, 21.44], [5.55, 9.87, 21.64], [2.51, 9.77, 21.86], [1.3, 7.34, 22.2], [2.8, 0.98, 22.29], [4.04, 7.68, 22.58], [5.54, 2.87, 22.83], [5.17, 5.36, 23.05], [3.1, 2.62, 23.1], [2.74, 5.17, 23.15], [4.5, 0.47, 23.5], [5.52, 7.02, 23.88], [1.7, 0.47, 24.08], [0.31, 9.04, 24.12], [2.73, 8.85, 24.25], [1.61, 6.66, 24.75], [1.22, 3.73, 24.75], [0.03, 10.74, 24.94], [4.25, 7.1, 25.2], [3.9, 4.11, 25.39], [2.85, 1.87, 25.55], [5.35, 1.7, 26.0], [3.98, 10.12, 25.84], [0.02, 3.78, 26.15], [2.9, 5.89, 26.65], [0.3, 5.36, 27.13], [1.5, 3.07, 27.37], [4.38, 0.69, 43.25], [1.71, 0.19, 43.3], [0.59, 6.78, 42.52], [3.08, 8.7, 42.33], [1.55, 2.65, 42.07], [3.08, 5.41, 41.64], [4.29, 2.86, 41.65], [0.27, 9.74, 41.31], [3.01, 0.4, 40.56], [4.62, 7.34, 40.39], [0.31, 4.73, 40.28], [1.83, 7.49, 39.78], [0.15, 1.51, 39.45], [2.89, 3.51, 39.22], [1.41, 9.98, 38.65], [4.23, 9.31, 38.5], [4.25, 6.21, 37.94], [1.44, 5.55, 37.79], [2.87, 1.19, 37.33], [0.1, 3.26, 37.06], [1.83, 8.05, 36.69], [0.22, 0.04, 36.26], [4.64, 8.19, 36.03], [2.99, 4.33, 35.9], [0.3, 5.78, 35.15], [4.21, 1.92, 35.02], [3.08, 10.07, 34.78], [1.48, 2.05, 34.35], [3.2, 6.86, 33.99], [0.42, 8.92, 33.73], [1.86, 4.55, 33.26], [4.6, 3.9, 33.11], [4.62, 0.77, 32.59], [1.86, 0.14, 32.37], [0.4, 6.6, 31.85], [3.24, 8.67, 31.68], [1.64, 2.63, 31.29], [3.02, 5.4, 30.72], [4.5, 2.68, 30.7], [0.24, 9.84, 30.4], [3.06, 0.33, 29.69], [4.54, 7.32, 29.5], [0.23, 4.75, 29.09], [1.76, 7.75, 29.16], [0.09, 1.55, 28.23], [2.97, 3.17, 28.68], [1.51, 9.96, 27.58], [4.35, 9.37, 27.64]], "relaxed_positions_A": [[3.5, 6.9, 7.38], [0.25, 5.39, 7.1], [2.28, 4.88, 7.77], [5.17, 6.65, 8.25], [1.62, 10.69, 8.67], [5.44, 8.56, 8.65], [2.64, 8.35, 8.99], [1.37, 6.35, 9.26], [1.36, 3.32, 9.33], [0.12, 10.24, 9.59], [4.22, 6.29, 9.8], [3.98, 3.53, 9.67], [2.8, 1.38, 10.16], [5.26, 1.2, 10.24], [3.79, 9.83, 10.47], [0.02, 3.22, 10.53], [1.01, 9.72, 11.07], [2.8, 4.99, 11.31], [2.48, 7.59, 11.41], [0.38, 4.8, 11.52], [0.03, 7.27, 11.57], [1.51, 2.44, 11.89], [2.81, 9.22, 12.21], [4.24, 2.86, 12.27], [3.07, 0.43, 12.71], [5.55, 0.34, 12.82], [4.38, 8.87, 13.09], [4.01, 6.05, 13.13], [2.77, 2.25, 13.37], [1.54, 9.25, 13.6], [1.17, 6.42, 13.64], [5.55, 4.16, 13.95], [2.45, 4.06, 14.01], [1.23, 1.69, 14.43], [2.77, 6.06, 14.53], [4.0, 2.02, 14.87], [0.0, 7.91, 15.16], [5.18, 10.45, 15.23], [3.14, 7.69, 15.37], [2.77, 10.23, 15.44], [4.32, 5.33, 15.73], [5.55, 1.28, 16.07], [1.55, 5.66, 16.17], [0.32, 3.28, 16.59], [2.77, 3.18, 16.66], [1.6, 0.92, 16.96], [1.24, 8.9, 17.0], [0.0, 5.1, 17.23], [4.31, 1.3, 17.47], [3.95, 9.27, 17.51], [2.77, 7.01, 17.81], [5.23, 6.92, 17.88], [4.0, 4.54, 18.3], [0.0, 8.91, 18.4], [1.23, 4.87, 18.74], [2.77, 10.76, 19.03], [2.41, 2.5, 19.1], [0.37, 10.54, 19.24], [0.0, 2.28, 19.31], [1.55, 8.18, 19.6], [2.77, 4.13, 19.94], [4.32, 8.51, 20.04], [3.1, 6.13, 20.46], [0.0, 6.04, 20.52], [4.38, 3.77, 20.82], [4.01, 0.95, 20.87], [2.77, 7.95, 21.1], [1.53, 4.15, 21.32], [1.19, 1.3, 21.42], [5.54, 9.86, 21.69], [2.49, 9.77, 21.8], [1.29, 7.34, 22.17], [2.8, 0.98, 22.29], [4.02, 7.7, 22.57], [5.55, 2.83, 22.87], [5.16, 5.37, 23.05], [3.13, 2.62, 23.09], [2.75, 5.15, 23.18], [4.43, 0.4, 23.49], [5.51, 7.03, 23.9], [1.64, 0.49, 24.03], [0.31, 9.02, 24.1], [2.71, 8.88, 24.24], [1.6, 6.66, 24.74], [1.22, 3.69, 24.72], [0.01, 10.74, 25.01], [4.25, 7.12, 25.21], [3.89, 4.15, 25.41], [2.83, 1.86, 25.54], [5.27, 1.71, 25.91], [3.96, 10.1, 25.83], [0.0, 3.82, 26.14], [2.9, 5.94, 26.7], [0.33, 5.34, 27.15], [1.47, 2.98, 27.31], [4.35, 0.69, 43.24], [1.68, 0.19, 43.29], [0.56, 6.78, 42.5], [3.05, 8.7, 42.32], [1.52, 2.65, 42.06], [3.05, 5.41, 41.63], [4.25, 2.86, 41.64], [0.24, 9.74, 41.3], [2.98, 0.4, 40.55], [4.59, 7.34, 40.38], [0.28, 4.73, 40.27], [1.8, 7.49, 39.77], [0.12, 1.51, 39.44], [2.86, 3.51, 39.21], [1.38, 9.99, 38.64], [4.2, 9.31, 38.49], [4.22, 6.21, 37.93], [1.41, 5.55, 37.78], [2.84, 1.19, 37.32], [0.07, 3.26, 37.04], [1.8, 8.05, 36.68], [0.19, 0.04, 36.25], [4.61, 8.19, 36.02], [2.96, 4.33, 35.89], [0.27, 5.78, 35.14], [4.18, 1.93, 35.01], [3.05, 10.07, 34.77], [1.45, 2.06, 34.34], [3.17, 6.86, 33.98], [0.39, 8.92, 33.71], [1.83, 4.56, 33.24], [4.57, 3.9, 33.1], [4.58, 0.78, 32.55], [1.82, 0.15, 32.34], [0.32, 6.58, 31.87], [3.22, 8.68, 31.67], [1.56, 2.65, 31.25], [3.0, 5.41, 30.76], [4.41, 2.74, 30.67], [0.19, 9.84, 30.37], [3.02, 0.37, 29.71], [4.48, 7.32, 29.49], [0.18, 4.79, 29.13], [1.7, 7.71, 29.18], [0.03, 1.6, 28.22], [2.91, 3.18, 28.65], [1.44, 9.98, 27.62], [4.28, 9.36, 27.66]], "largest_force_eV_per_A": 0.082}, "notes_on_the_results": {"warnings": ["La₄Ti₃O₁₂'s bare levels, and so the dipole, are those of its partly filled plane, and may be far from a real surface's. So may the line-up, where the crystals hardly bond."]}, "run_times": ["structure search with the learned potential PET-MAD and D3 (143 atoms): 1,246 s on 16 vCPUs (AMD EPYC).", "r²SCAN+rVV10 potentials and edges of a bulk crystal in our DFT code (19 atoms): 8 s on 16 vCPUs (AMD EPYC).", "HSE06 band edges of a bulk crystal in our DFT code (19 atoms): 15 s on 60 vCPUs (AMD EPYC).", "r²SCAN+rVV10 relaxation of a slab in our DFT code, 7 runs (48 to 143 atoms): 87 to 1,358 s each on 16 vCPUs (AMD EPYC, Intel Xeon).", "r²SCAN+rVV10 single point of a slab in our DFT code, 3 runs (143 atoms): 251 to 483 s each on 60 vCPUs (AMD EPYC, Intel Xeon).", "r²SCAN+rVV10 single point of a slab in our DFT code, 4 runs (48 to 95 atoms): 118 to 144 s each on 16 vCPUs (AMD EPYC)."]}